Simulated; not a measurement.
{"material": "P-3m1 CaO₂H₂(0001) on Fm-3m CaTe(100)", "family": "junctions of semiconductors and insulators", "design": {"substrate": "CaTe", "film": "CaO2H2", "fit": 1}, "method": "One abrupt interface between two stoichiometric slabs in vacuum, at 0 K, with the film strained to the substrate. Indices are on the axes of each space group's standard setting. Each crystal was relaxed beforehand in r²SCAN+rVV10 in VASP. The learned potential PET-MAD ranked its faces and endings, and with D3 chose the arrangement, and but for magnetic metals and some other magnets set the film's thinning and inner displacements and each slab's far face, which DFT holds as they are. r²SCAN+rVV10 in our DFT code (PAW, 480 eV, dipole correction) relaxed up to 6 Å on each side of the interface, and the same atoms of each slab alone, for up to three pairs of endings. The values are those of the pair with the highest work of separation less the cost of its two cuts, which is the potential's less what the bare slabs gain in DFT. Band edges are those of the unstrained bulk crystals in HSE06, plus any spin–orbit shift from r²SCAN in VASP, lined up by the atoms' potentials in each slab's middle, and followed to the interface along any field there.", "check_against_measurements": {"summary": "The valence offsets were compared with published measurements on 103 pairs, whatever face was measured, and the conduction offsets on 40, many of them derived from measured gaps. They were 0.91 and 0.93 eV off (root mean square). Half of the valence offsets were within 0.38 eV, but 19 missed by over 1 eV, and the worst by 3.9 eV. Sorted afterwards, those with a face that is said to be made neutral by a partly filled plane, or with a warning of a field, did no better than predicting no change, and those with a gap of over 6 eV were about 1.2 eV off. The work and the dipole are unchecked. About a fifth of the library was added after this comparison: most of its magnets, ordered alloys and semimetals, every crystal of over 24 atoms, and those with Pr, Nd or a noble gas.", "properties": {"valence offset": {"bar": "missed, with a mean error in a change of 0.92 eV, against a bar of 0.35 and 1.76 for predicting no change", "least_change_taken_as_resolved": "0.95 eV"}, "conduction offset": {"bar": "missed, with a mean error in a change of 0.70 eV, against a bar of 0.35 and 1.42 for predicting no change", "least_change_taken_as_resolved": "0.95 eV"}}}, "known_limit": "Our DFT code often warns that a k-mesh, which is shifted off Γ, lacks the crystal's symmetry. For 107 bulk crystals with that warning, the HSE06 gaps were within 0.1 eV of VASP's. Its effect on the slabs is untested.", "warnings": ["Nothing tests how far the two crystals would react in time, or whether this interface could be grown. Other faces, endings or oxygen contents can give very different values."], "substrate": {"formula": "CaTe", "space_group": "Fm-3m", "lattice_lengths_A": [6.36, 6.36, 6.36], "face": "(100)", "cells_in_the_ending": 1, "outer_planes_before_relaxing": "CaTe, CaTe at 3.2 Å", "on_the_relaxed_bare_face": "each element's outermost atom lies at a depth of 0.0 Å for Te and 0.2 Å for Ca", "hse06_gap_eV": 2.02, "r2scan_rvv10_gap_without_spin_orbit_coupling_eV": 1.9, "spin_orbit_coupling_included": true, "bare_ionisation_energy_eV": 4.67, "bare_electron_affinity_eV": 2.64}, "film": {"formula": "CaO2H2", "space_group": "P-3m1", "lattice_lengths_A": [3.573, 3.573, 4.729], "face": "(0001)", "cells_in_the_ending": 1, "outer_planes_before_relaxing": "H, O at 1.0 Å, Ca at 2.1 Å", "on_the_relaxed_bare_face": "each element's outermost atom lies at a depth of 0.0 Å for H, 1.0 Å for O and 2.1 Å for Ca", "note": "The lattice lengths are the unstrained crystal's, and the bare levels the strained film's.", "hse06_gap_eV": 6.14, "r2scan_rvv10_gap_without_spin_orbit_coupling_eV": 4.93, "spin_orbit_coupling_included": false, "bare_ionisation_energy_eV": 5.88, "bare_electron_affinity_eV": -0.27}, "fit": "9 cells of CaO₂H₂(0001) on 5 of CaTe(100), with [1-100] along [001], in 101.1 Å² and 240 atoms; the film is strained by +2.8% and −1.1% in the plane and −0.6% along its normal", "values": {"valence_offset_eV": -3.07, "conduction_offset_eV": 1.05, "work_of_separation_J_per_m2": 0.37, "shortest_distance_across_A": 2.4, "interface_dipole_eV": -1.86, "alignment": "straddling (type I), with the lower conduction edge in CaTe and the higher valence edge in CaTe"}, "standard_errors": {}, "definitions": {"valence_offset_eV": "The film's valence edge less the substrate's.", "conduction_offset_eV": "The film's conduction edge less the substrate's.", "work_of_separation_J_per_m2": "The energy to part the interface into two relaxed slabs, with the film still strained.", "shortest_distance_across_A": "The shortest distance between an atom of the substrate and one of the film.", "interface_dipole_eV": "How far joining raises the film's levels against the substrate's, from where a common vacuum level puts them."}, "search": ["the learned potential PET-MAD, with D3's dispersion, relaxed 32 placings, and has a work of separation of 0.36 J/m² for this one", "CaTe ends, before relaxing and in one cell of its face, in CaTe, CaTe at 3.2 Å", "CaO₂H₂ ends, before relaxing and in one cell of its face, in H, O at 1.0 Å, Ca at 2.1 Å"], "other_endings": [], "bonding": "shortest distance across 2.40 Å (O–Ca, the film's atom first); contacts within 1.17 times their covalent radii and 0.7 Å of both atoms' shortest: O–Ca 2.0 per nm² at 2.40 Å", "structure": {"cell_A": [[4.497, 4.497, 0.0], [-13.491, 8.994, 0.0], [0.0, 0.0, 50.4]], "symbols": "Ca Te Ca Te Ca Te Ca Te Ca Te Ca Te Ca Te Ca Te Ca Te Ca Te Ca Te Ca Te Ca Te Ca Te Ca Te Ca Te Ca Te Ca Te Ca Te Ca Te Ca Te Ca Te Ca Te Ca Te Ca Te Ca Te Ca Te Ca Te Ca Te Ca Te H O Ca O H H O Ca O H H O Ca O H H O Ca O H H O Ca O H H O Ca O H H O Ca O H H O Ca O H H O Ca O H H O Ca O H H O Ca O H H O Ca O H H O Ca O H H O Ca O H H O Ca O H H O Ca O H H O Ca O H H O Ca O H H O Ca O H H O Ca O H H O Ca O H H O Ca O H H O Ca O H H O Ca O H H O Ca O H H O Ca O H H O Ca O H H O Ca O H H O Ca O H H O Ca O H H O Ca O H H O Ca O H H O Ca O H H O Ca O H H O Ca O H H O Ca O H", "substrate_atoms": 60, "positions_from_the_learned_potential_A": [[-6.74, 11.24, 7.14], [-8.99, 8.99, 6.97], [-8.99, 9.0, 10.18], [-6.74, 11.24, 10.23], [-6.75, 11.24, 13.38], [-8.99, 8.99, 13.38], [-8.99, 8.99, 16.56], [-6.75, 11.24, 16.56], [-6.74, 11.25, 19.76], [-8.99, 9.0, 19.7], [-8.97, 9.02, 22.75], [-6.71, 11.28, 22.91], [-2.24, 6.74, 7.14], [-4.49, 4.5, 6.97], [-4.49, 4.5, 10.18], [-2.25, 6.75, 10.23], [-2.25, 6.75, 13.38], [-4.5, 4.5, 13.38], [-4.5, 4.5, 16.56], [-2.25, 6.75, 16.56], [-2.27, 6.78, 19.74], [-4.48, 4.5, 19.68], [-4.46, 4.52, 22.74], [-2.2, 6.77, 22.87], [-6.74, 6.74, 7.14], [-4.49, 8.99, 6.97], [-4.49, 9.0, 10.18], [-6.74, 6.75, 10.23], [-6.75, 6.75, 13.38], [-4.5, 8.99, 13.38], [-4.5, 8.99, 16.56], [-6.75, 6.75, 16.56], [-6.75, 6.74, 19.77], [-4.51, 8.99, 19.79], [-4.5, 8.96, 23.22], [-6.75, 6.72, 22.97], [-11.24, 11.24, 7.14], [-13.49, 8.99, 6.97], [-13.48, 9.0, 10.18], [-11.24, 11.24, 10.23], [2.25, 2.25, 13.38], [0.0, 0.0, 13.38], [0.0, 0.0, 16.56], [2.25, 2.25, 16.56], [2.24, 2.25, 19.77], [-9.0, 13.48, 19.79], [4.46, 4.5, 23.22], [2.22, 2.25, 22.97], [-2.24, 2.25, 7.14], [0.0, 4.5, 6.97], [0.01, 4.5, 10.18], [-2.25, 2.25, 10.23], [-2.25, 2.25, 13.38], [0.0, 4.5, 13.38], [0.0, 4.5, 16.56], [-2.25, 2.25, 16.56], [-2.21, 2.23, 19.74], [0.0, 4.51, 19.68], [0.02, 4.53, 22.74], [-2.24, 2.31, 22.87], [-9.47, 11.04, 43.43], [-9.47, 11.06, 42.47], [-8.99, 9.04, 41.35], [-7.51, 10.52, 40.21], [-7.5, 10.53, 39.25], [-9.48, 11.04, 38.67], [-9.47, 11.04, 37.71], [-8.98, 9.03, 36.58], [-7.5, 10.52, 35.44], [-7.5, 10.52, 34.48], [-9.47, 11.04, 33.98], [-9.47, 11.04, 33.01], [-8.98, 9.03, 31.88], [-7.5, 10.52, 30.74], [-7.48, 10.51, 29.78], [-9.35, 11.15, 29.27], [-9.43, 11.11, 28.31], [-8.96, 9.05, 27.23], [-7.54, 10.46, 26.1], [-7.39, 10.6, 25.15], [1.52, 4.55, 43.43], [1.52, 4.56, 42.47], [2.0, 2.54, 41.35], [3.49, 4.03, 40.21], [3.49, 4.03, 39.25], [1.52, 4.54, 38.67], [1.52, 4.55, 37.71], [2.01, 2.54, 36.58], [3.49, 4.02, 35.44], [3.5, 4.03, 34.48], [1.52, 4.54, 33.98], [1.52, 4.55, 33.01], [2.01, 2.54, 31.88], [3.49, 4.02, 30.74], [3.46, 3.99, 29.78], [1.68, 4.79, 29.18], [1.62, 4.6, 28.24], [1.92, 2.43, 27.51], [3.87, 4.27, 25.5], [3.19, 3.64, 25.22], [0.52, 1.05, 43.43], [0.52, 1.06, 42.47], [-7.99, 12.54, 41.35], [-11.01, 9.52, 40.21], [-11.0, 9.53, 39.25], [0.52, 1.05, 38.67], [0.52, 1.05, 37.71], [-7.99, 12.53, 36.58], [-11.0, 9.52, 35.44], [-10.99, 9.52, 34.48], [0.52, 1.05, 33.98], [0.52, 1.05, 33.01], [-7.99, 12.53, 31.88], [-11.0, 9.52, 30.74], [-11.0, 9.45, 29.78], [0.26, 0.89, 29.24], [0.39, 0.95, 28.29], [-7.95, 12.53, 27.06], [-10.96, 9.61, 26.17], [-11.02, 9.89, 25.24], [-0.98, 7.05, 43.43], [-0.98, 7.06, 42.47], [-0.5, 5.04, 41.35], [0.99, 6.53, 40.21], [0.99, 6.53, 39.25], [-0.98, 7.04, 38.67], [-0.98, 7.05, 37.71], [-0.49, 5.04, 36.58], [1.0, 6.52, 35.44], [1.0, 6.52, 34.48], [-0.98, 7.04, 33.98], [-0.98, 7.05, 33.01], [-0.49, 5.04, 31.88], [1.0, 6.52, 30.74], [0.82, 6.6, 29.8], [-1.2, 7.08, 29.2], [-0.99, 7.08, 28.26], [-0.46, 5.04, 27.17], [0.92, 6.53, 26.06], [1.05, 6.65, 25.11], [-1.98, 3.55, 43.43], [-1.98, 3.56, 42.47], [-1.5, 1.54, 41.35], [-0.01, 3.03, 40.21], [-0.01, 3.03, 39.25], [-1.98, 3.54, 38.67], [-1.98, 3.55, 37.71], [-1.49, 1.54, 36.58], [-0.0, 3.02, 35.44], [-0.0, 3.03, 34.48], [-1.98, 3.54, 33.98], [-1.98, 3.55, 33.01], [-1.49, 1.54, 31.88], [-0.0, 3.02, 30.74], [-0.01, 3.08, 29.78], [-1.93, 3.3, 29.19], [-1.92, 3.52, 28.25], [-1.47, 1.57, 26.92], [0.18, 3.06, 26.06], [0.48, 2.76, 25.19], [-3.48, 9.55, 43.43], [-3.48, 9.56, 42.47], [-3.0, 7.54, 41.35], [-6.01, 4.53, 40.21], [-6.0, 4.53, 39.25], [-3.48, 9.54, 38.67], [-3.48, 9.54, 37.71], [-2.99, 7.53, 36.58], [-6.0, 4.52, 35.44], [-6.0, 4.53, 34.48], [-3.48, 9.54, 33.98], [-3.48, 9.54, 33.01], [-2.99, 7.53, 31.88], [-6.0, 4.52, 30.74], [-5.95, 4.52, 29.78], [-3.6, 9.29, 29.24], [-3.55, 9.41, 28.29], [-2.94, 7.53, 26.94], [-5.96, 4.68, 26.06], [-6.24, 4.95, 25.18], [-4.48, 6.05, 43.43], [-4.48, 6.06, 42.47], [-3.99, 4.04, 41.35], [-2.51, 5.53, 40.21], [-2.5, 5.53, 39.25], [-4.48, 6.04, 38.67], [-4.47, 6.05, 37.71], [-3.99, 4.04, 36.58], [-2.5, 5.52, 35.44], [-2.5, 5.53, 34.48], [-4.48, 6.04, 33.98], [-4.47, 6.05, 33.01], [-3.99, 4.04, 31.88], [-2.5, 5.52, 30.74], [-2.41, 5.35, 29.8], [-4.23, 6.18, 29.18], [-4.42, 6.13, 28.24], [-3.97, 4.05, 27.17], [-2.48, 5.43, 26.06], [-2.35, 5.56, 25.11], [-10.47, 7.55, 43.43], [-10.47, 7.56, 42.47], [-5.49, 10.04, 41.35], [-8.51, 7.03, 40.21], [-8.5, 7.03, 39.25], [-10.47, 7.54, 38.67], [-10.47, 7.54, 37.71], [-5.49, 10.03, 36.58], [-8.5, 7.02, 35.44], [-8.5, 7.02, 34.48], [-10.47, 7.54, 33.98], [-10.47, 7.54, 33.01], [-5.49, 10.03, 31.88], [-8.5, 7.02, 30.74], [-8.56, 7.02, 29.78], [-10.52, 7.48, 29.23], [-10.46, 7.54, 28.27], [-5.48, 10.05, 27.06], [-8.41, 7.04, 26.15], [-8.13, 6.98, 25.23], [-6.98, 8.55, 43.43], [-6.97, 8.56, 42.47], [-6.49, 6.54, 41.35], [-5.01, 8.02, 40.21], [-5.0, 8.03, 39.25], [-6.98, 8.54, 38.67], [-6.97, 8.54, 37.71], [-6.49, 6.53, 36.58], [-5.0, 8.02, 35.44], [-5.0, 8.02, 34.48], [-6.97, 8.54, 33.98], [-6.97, 8.54, 33.01], [-6.49, 6.53, 31.88], [-5.0, 8.02, 30.74], [-5.01, 7.98, 29.78], [-6.84, 8.63, 29.27], [-6.9, 8.58, 28.31], [-6.58, 6.44, 27.48], [-4.74, 8.37, 25.51], [-5.35, 7.68, 25.21]], "relaxed_positions_A": [[-6.74, 11.24, 7.14], [-8.99, 8.99, 6.97], [-8.99, 9.0, 10.18], [-6.74, 11.24, 10.23], [-6.75, 11.24, 13.38], [-8.99, 8.99, 13.38], [-8.99, 8.99, 16.56], [-6.75, 11.24, 16.56], [-6.74, 11.25, 19.74], [-8.99, 9.0, 19.72], [-8.96, 9.03, 22.78], [-6.71, 11.29, 22.89], [-2.24, 6.74, 7.14], [-4.49, 4.5, 6.97], [-4.49, 4.5, 10.18], [-2.25, 6.75, 10.23], [-2.25, 6.75, 13.38], [-4.5, 4.5, 13.38], [-4.5, 4.5, 16.56], [-2.25, 6.75, 16.56], [-2.26, 6.78, 19.72], [-4.48, 4.5, 19.7], [-4.45, 4.52, 22.78], [-2.19, 6.78, 22.88], [-6.74, 6.74, 7.14], [-4.49, 8.99, 6.97], [-4.49, 9.0, 10.18], [-6.74, 6.75, 10.23], [-6.75, 6.75, 13.38], [-4.5, 8.99, 13.38], [-4.5, 8.99, 16.56], [-6.75, 6.75, 16.56], [-6.75, 6.74, 19.76], [-4.51, 9.0, 19.8], [-4.5, 8.97, 23.22], [-6.75, 6.72, 22.99], [-11.24, 11.24, 7.14], [-13.49, 8.99, 6.97], [-13.48, 9.0, 10.18], [-11.24, 11.24, 10.23], [2.25, 2.25, 13.38], [0.0, 0.0, 13.38], [0.0, 0.0, 16.56], [2.25, 2.25, 16.56], [2.24, 2.25, 19.76], [-8.99, 13.48, 19.8], [4.46, 4.5, 23.22], [2.22, 2.25, 22.98], [-2.24, 2.25, 7.14], [0.0, 4.5, 6.97], [0.01, 4.5, 10.18], [-2.25, 2.25, 10.23], [-2.25, 2.25, 13.38], [0.0, 4.5, 13.38], [0.0, 4.5, 16.56], [-2.25, 2.25, 16.56], [-2.22, 2.23, 19.73], [0.01, 4.51, 19.7], [0.02, 4.55, 22.78], [-2.22, 2.31, 22.88], [-9.47, 11.04, 43.42], [-9.46, 11.05, 42.46], [-8.98, 9.04, 41.34], [-7.5, 10.52, 40.2], [-7.49, 10.52, 39.24], [-9.47, 11.04, 38.67], [-9.46, 11.04, 37.71], [-8.98, 9.03, 36.57], [-7.49, 10.52, 35.44], [-7.49, 10.52, 34.47], [-9.46, 11.04, 33.97], [-9.46, 11.04, 33.01], [-8.98, 9.03, 31.87], [-7.49, 10.52, 30.74], [-7.48, 10.51, 29.77], [-9.38, 11.15, 29.27], [-9.45, 11.11, 28.31], [-8.96, 9.04, 27.22], [-7.55, 10.45, 26.1], [-7.4, 10.6, 25.15], [1.53, 4.54, 43.42], [1.53, 4.56, 42.46], [2.01, 2.54, 41.34], [3.49, 4.02, 40.2], [3.5, 4.03, 39.24], [1.53, 4.54, 38.67], [1.53, 4.54, 37.71], [2.02, 2.53, 36.57], [3.5, 4.02, 35.44], [3.5, 4.02, 34.47], [1.53, 4.54, 33.97], [1.53, 4.54, 33.01], [2.02, 2.53, 31.87], [3.5, 4.02, 30.74], [3.46, 4.0, 29.77], [1.67, 4.78, 29.16], [1.62, 4.58, 28.22], [1.94, 2.45, 27.39], [3.85, 4.25, 25.53], [3.19, 3.64, 25.17], [0.53, 1.05, 43.42], [0.53, 1.06, 42.46], [-7.98, 12.53, 41.34], [-11.0, 9.52, 40.2], [-10.99, 9.52, 39.24], [0.53, 1.04, 38.67], [0.53, 1.05, 37.71], [-7.98, 12.53, 36.57], [-10.99, 9.52, 35.44], [-10.99, 9.52, 34.47], [0.53, 1.04, 33.97], [0.53, 1.05, 33.01], [-7.98, 12.53, 31.87], [-10.99, 9.52, 30.74], [-11.0, 9.47, 29.77], [0.29, 0.94, 29.22], [0.42, 0.99, 28.26], [-7.96, 12.52, 27.07], [-10.96, 9.58, 26.15], [-11.02, 9.82, 25.21], [-0.97, 7.04, 43.42], [-0.97, 7.06, 42.46], [-0.49, 5.04, 41.34], [0.99, 6.52, 40.2], [1.0, 6.52, 39.24], [-0.97, 7.04, 38.67], [-0.97, 7.04, 37.71], [-0.48, 5.03, 36.57], [1.0, 6.52, 35.44], [1.01, 6.52, 34.47], [-0.97, 7.04, 33.97], [-0.97, 7.04, 33.01], [-0.48, 5.03, 31.87], [1.0, 6.52, 30.74], [0.82, 6.6, 29.79], [-1.22, 7.08, 29.19], [-1.0, 7.08, 28.25], [-0.46, 5.04, 27.15], [0.91, 6.53, 26.05], [1.04, 6.64, 25.1], [-1.97, 3.55, 43.42], [-1.97, 3.56, 42.46], [-1.49, 1.54, 41.34], [-0.0, 3.02, 40.2], [0.0, 3.03, 39.24], [-1.97, 3.54, 38.67], [-1.97, 3.54, 37.71], [-1.48, 1.53, 36.57], [0.0, 3.02, 35.44], [0.01, 3.02, 34.47], [-1.97, 3.54, 33.97], [-1.97, 3.54, 33.01], [-1.48, 1.53, 31.87], [0.0, 3.02, 30.74], [0.02, 3.07, 29.77], [-1.93, 3.29, 29.18], [-1.93, 3.51, 28.24], [-1.48, 1.57, 26.91], [0.16, 3.07, 26.03], [0.41, 2.78, 25.14], [-3.47, 9.54, 43.42], [-3.47, 9.55, 42.46], [-2.99, 7.54, 41.34], [-6.0, 4.52, 40.2], [-5.99, 4.53, 39.24], [-3.47, 9.54, 38.67], [-3.47, 9.54, 37.71], [-2.98, 7.53, 36.57], [-5.99, 4.52, 35.44], [-5.99, 4.52, 34.47], [-3.47, 9.54, 33.97], [-3.47, 9.54, 33.01], [-2.98, 7.53, 31.87], [-5.99, 4.52, 30.74], [-5.94, 4.53, 29.77], [-3.57, 9.32, 29.22], [-3.52, 9.43, 28.26], [-2.94, 7.53, 26.92], [-5.94, 4.66, 26.03], [-6.23, 4.91, 25.14], [-4.47, 6.04, 43.42], [-4.47, 6.06, 42.46], [-3.99, 4.04, 41.34], [-2.5, 5.52, 40.2], [-2.5, 5.53, 39.24], [-4.47, 6.04, 38.67], [-4.47, 6.04, 37.71], [-3.98, 4.03, 36.57], [-2.49, 5.52, 35.44], [-2.49, 5.52, 34.47], [-4.47, 6.04, 33.97], [-4.47, 6.04, 33.01], [-3.98, 4.03, 31.87], [-2.49, 5.52, 30.74], [-2.41, 5.34, 29.79], [-4.24, 6.18, 29.17], [-4.43, 6.13, 28.22], [-3.97, 4.05, 27.15], [-2.48, 5.42, 26.05], [-2.37, 5.56, 25.1], [-10.47, 7.54, 43.42], [-10.46, 7.55, 42.46], [-5.49, 10.03, 41.34], [-8.5, 7.02, 40.2], [-8.49, 7.02, 39.24], [-10.47, 7.54, 38.67], [-10.46, 7.54, 37.71], [-5.48, 10.03, 36.57], [-8.49, 7.02, 35.44], [-8.49, 7.02, 34.47], [-10.46, 7.54, 33.97], [-10.46, 7.54, 33.01], [-5.48, 10.03, 31.87], [-8.49, 7.02, 30.74], [-8.54, 7.01, 29.77], [-10.53, 7.48, 29.24], [-10.47, 7.53, 28.28], [-5.48, 10.04, 27.07], [-8.43, 7.05, 26.14], [-8.19, 6.98, 25.21], [-6.97, 8.54, 43.42], [-6.97, 8.55, 42.46], [-6.49, 6.54, 41.34], [-5.0, 8.02, 40.2], [-4.99, 8.02, 39.24], [-6.97, 8.54, 38.67], [-6.97, 8.54, 37.71], [-6.48, 6.53, 36.57], [-4.99, 8.02, 35.44], [-4.99, 8.02, 34.47], [-6.97, 8.54, 33.97], [-6.97, 8.54, 33.01], [-6.48, 6.53, 31.87], [-4.99, 8.02, 30.74], [-5.0, 7.98, 29.77], [-6.85, 8.6, 29.27], [-6.9, 8.56, 28.3], [-6.56, 6.46, 27.38], [-4.75, 8.36, 25.53], [-5.36, 7.69, 25.17]], "largest_force_eV_per_A": 0.047}, "run_times": ["structure search with the learned potential PET-MAD and D3 (240 atoms): 655 s on 16 vCPUs (AMD EPYC).", "r²SCAN+rVV10 potentials and edges of a bulk crystal in our DFT code, 2 runs (2 to 5 atoms): 4 to 5 s each on 16 vCPUs (AMD EPYC).", "HSE06 band edges of a bulk crystal in our DFT code, 2 runs (2 to 5 atoms): 4 s each on 16 vCPUs (AMD EPYC).", "r²SCAN+rVV10 relaxation of a slab in our DFT code, 3 runs (60 to 240 atoms): 117 to 1,313 s each on 16 vCPUs (AMD EPYC, Intel Xeon).", "r²SCAN+rVV10 single point of a slab in our DFT code, 3 runs (60 to 240 atoms): 61 to 605 s each on 16 vCPUs (AMD EPYC, Intel Xeon)."]}